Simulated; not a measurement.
{"series": "Adsorption of CCTBA on bixbyite Y₂O₃(111)", "what_changes": "how the surface is ended", "about": "These values are gathered from the members' own records, and the series may have further members that aren't given here. A pair of members is compared in the methods that have both. The methods disagree on it if two put it in opposite orders, each by more than any stated margin, and it's otherwise too close to tell if one is within that margin. Signs are counted likewise. A percentage is null where the mean size is within the margin. Agreement between methods doesn't show that they're right.", "quantities": [{"quantity": "adsorption energy, in eV", "methods_and_checks": ["Plane-wave PAW DFT, with one adsorbate in a periodic slab's cell. A learned potential proposed the poses, r²SCAN+rVV10 relaxed the best, and the other functionals took its lowest structure, which they relaxed again on metals and left as it was elsewhere, so another form may be lower in them. Each value is for the lowest structure found in which the adsorbate stays whole, counted from the clean slab and the free adsorbate, and is negative for binding. A member that reacted in every start, or in effect in its lowest structure, is missing. Reactions weren't searched for and no barrier was calculated, so a member with no remark on a lower product may be only metastable too. Members can also differ in their cell, as each one's coverage shows, and unlike surfaces in their slab's thickness and in how fully they're ended."], "members": [{"member": "bare bixbyite Y₂O₃(111)", "note": "0.5 per nm²; O bonded to the surface's Y at 2.42 Å; its class is unchecked against measurements", "r²SCAN+rVV10": -2.91, "rev-vdW-DF2": -2.37, "RPBE-D3": -1.97, "HSE06-D3": -3.08, "ωB97M-V": -2.71}, {"member": "fluorinated bixbyite Y₂O₃(111), with 3.1 bridging F per nm²", "note": "0.5 per nm²; O bonded to the surface's Y at 2.36 Å, with 2 Y–O bonds of the slab opened; its class is unchecked against measurements", "r²SCAN+rVV10": -1.63, "rev-vdW-DF2": -1.18, "RPBE-D3": -0.71, "HSE06-D3": -1.77, "ωB97M-V": -1.39}, {"member": "hydroxylated bixbyite Y₂O₃(111), with 3.1 bridging OH per nm²", "note": "0.5 per nm²; O bonded to the surface's Y at 2.36 Å, hydrogen-bonded; its class is unchecked against measurements", "r²SCAN+rVV10": -1.97, "rev-vdW-DF2": -1.59, "RPBE-D3": -1.29, "HSE06-D3": -2.04, "ωB97M-V": -1.63}], "agreement": {"margin": 0.05, "all methods": {"on_each_member's_sign": {"agree": 3, "disagree": 0}, "on_each_pair's_order": {"agree": 3, "disagree": 0}}, "rev-vdW-DF2 against r²SCAN+rVV10": {"on_each_member's_sign": {"agree": 3, "disagree": 0}, "on_each_pair's_order": {"agree": 3, "disagree": 0}, "mean_difference": 0.457, "mean_absolute_difference_as_percent_of_the_mean_size": 21.0, "mean_absolute_difference_in_changes_between_members_as_percent_of_their_mean_size": 12.5}, "RPBE-D3 against r²SCAN+rVV10": {"on_each_member's_sign": {"agree": 3, "disagree": 0}, "on_each_pair's_order": {"agree": 3, "disagree": 0}, "mean_difference": 0.847, "mean_absolute_difference_as_percent_of_the_mean_size": 39.0, "mean_absolute_difference_in_changes_between_members_as_percent_of_their_mean_size": 20.3}, "HSE06-D3 against r²SCAN+rVV10": {"on_each_member's_sign": {"agree": 3, "disagree": 0}, "on_each_pair's_order": {"agree": 3, "disagree": 0}, "mean_difference": -0.127, "mean_absolute_difference_as_percent_of_the_mean_size": 5.8, "mean_absolute_difference_in_changes_between_members_as_percent_of_their_mean_size": 7.8}, "ωB97M-V against r²SCAN+rVV10": {"on_each_member's_sign": {"agree": 3, "disagree": 0}, "on_each_pair's_order": {"agree": 3, "disagree": 0}, "mean_difference": 0.26, "mean_absolute_difference_as_percent_of_the_mean_size": 12.0, "mean_absolute_difference_in_changes_between_members_as_percent_of_their_mean_size": 10.9}}}]}